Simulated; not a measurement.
{"material": "I4/mcm RbN₃(001) on Fm-3m Na₂Te(111)", "family": "junctions of semiconductors and insulators", "design": {"substrate": "Na2Te", "film": "RbN3", "fit": 1}, "method": "One abrupt interface between two stoichiometric slabs in vacuum, at 0 K, with the film strained to the substrate. Indices are on the axes of each space group's standard setting. Each crystal was relaxed beforehand in r²SCAN+rVV10 in VASP. The learned potential PET-MAD ranked its faces and endings, and with D3 chose the arrangement, and but for magnetic metals and some other magnets set the film's thinning and inner displacements and each slab's far face, which DFT holds as they are. r²SCAN+rVV10 in our DFT code (PAW, 480 eV, dipole correction) relaxed up to 6 Å on each side of the interface, and the same atoms of each slab alone, for up to three pairs of endings. The values are those of the pair with the highest work of separation less the cost of its two cuts, which is the potential's less what the bare slabs gain in DFT. Band edges are those of the unstrained bulk crystals in HSE06, plus any spin–orbit shift from r²SCAN in VASP, lined up by the atoms' potentials in each slab's middle, and followed to the interface along any field there.", "check_against_measurements": {"summary": "The valence offsets were compared with published measurements on 103 pairs, whatever face was measured, and the conduction offsets on 40, many of them derived from measured gaps. They were 0.91 and 0.93 eV off (root mean square). Half of the valence offsets were within 0.38 eV, but 19 missed by over 1 eV, and the worst by 3.9 eV. Sorted afterwards, those with a face that is said to be made neutral by a partly filled plane, or with a warning of a field, did no better than predicting no change, and those with a gap of over 6 eV were about 1.2 eV off. The work and the dipole are unchecked. About a fifth of the library was added after this comparison: most of its magnets, ordered alloys and semimetals, every crystal of over 24 atoms, and those with Pr, Nd or a noble gas.", "properties": {"valence offset": {"bar": "missed, with a mean error in a change of 0.92 eV, against a bar of 0.35 and 1.76 for predicting no change", "least_change_taken_as_resolved": "0.95 eV"}, "conduction offset": {"bar": "missed, with a mean error in a change of 0.70 eV, against a bar of 0.35 and 1.42 for predicting no change", "least_change_taken_as_resolved": "0.95 eV"}}}, "known_limit": "Our DFT code often warns that a k-mesh, which is shifted off Γ, lacks the crystal's symmetry. For 107 bulk crystals with that warning, the HSE06 gaps were within 0.1 eV of VASP's. Its effect on the slabs is untested.", "warnings": ["Nothing tests how far the two crystals would react in time, or whether this interface could be grown. Other faces, endings or oxygen contents can give very different values."], "caution": "Some of these results are doubtful; see the notes after them.", "substrate": {"formula": "Na2Te", "space_group": "Fm-3m", "lattice_lengths_A": [7.223, 7.223, 7.223], "face": "(111)", "cells_in_the_ending": 1, "outer_planes_before_relaxing": "Na, Te at 1.0 Å, Na at 2.1 Å", "on_the_relaxed_bare_face": "each element's outermost atom lies at a depth of 0.0 Å for Na and 0.8 Å for Te", "hse06_gap_eV": 2.72, "r2scan_rvv10_gap_without_spin_orbit_coupling_eV": 2.66, "spin_orbit_coupling_included": true, "bare_ionisation_energy_eV": 4.42, "bare_electron_affinity_eV": 1.7}, "film": {"formula": "RbN3", "space_group": "I4/mcm", "lattice_lengths_A": [6.255, 6.255, 7.357], "face": "(001)", "cells_in_the_ending": 1, "outer_planes_before_relaxing": "Rb, N₆ at 1.8 Å (the cut goes through a plane of Rb₂, and leaves it partly filled, with Rb)", "on_the_relaxed_bare_face": "each element's outermost atom lies at a depth of 0.0 Å for Rb and 0.1 Å for N", "note": "The lattice lengths are the unstrained crystal's, and the bare levels the strained film's.", "hse06_gap_eV": 5.56, "r2scan_rvv10_gap_without_spin_orbit_coupling_eV": 4.67, "spin_orbit_coupling_included": true, "bare_ionisation_energy_eV": 3.7, "bare_electron_affinity_eV": -1.85}, "fit": "3 cells of RbN₃(001) on 5 of Na₂Te(111), with [1-10] along [1-21], in 113.0 Å² and 195 atoms; the film is strained by +0.0% and −3.8% in the plane and +4.2% along its normal", "values": {"valence_offset_eV": -0.58, "conduction_offset_eV": 2.26, "work_of_separation_J_per_m2": 0.31, "shortest_distance_across_A": 2.33, "interface_dipole_eV": -1.3, "alignment": "straddling (type I), with the lower conduction edge in Na₂Te and the higher valence edge in Na₂Te"}, "standard_errors": {"work_of_separation_J_per_m2": 0.02, "valence_offset_eV": 0.85, "conduction_offset_eV": 0.85, "interface_dipole_eV": 0.76, "shortest_distance_across_A": 0.07}, "definitions": {"valence_offset_eV": "The film's valence edge less the substrate's.", "conduction_offset_eV": "The film's conduction edge less the substrate's.", "work_of_separation_J_per_m2": "The energy to part the interface into two relaxed slabs, with the film still strained.", "shortest_distance_across_A": "The shortest distance between an atom of the substrate and one of the film.", "interface_dipole_eV": "How far joining raises the film's levels against the substrate's, from where a common vacuum level puts them.", "standard_errors": "Rough allowances for tied endings, a field in a slab, charge in r²SCAN's bands or a semimetal's gap on the k-mesh. They aren't statistical, and leave out the method's own error."}, "search": ["the learned potential PET-MAD, with D3's dispersion, relaxed 32 placings of 2 pairs of endings, and has a work of separation of 0.32 J/m² for this one", "Na₂Te ends, before relaxing and in one cell of its face, in Na, Te at 1.0 Å, Na at 2.1 Å", "RbN₃ ends, before relaxing and in one cell of its face, in Rb, N₆ at 1.8 Å (the cut goes through a plane of Rb₂, and leaves it partly filled, with Rb)"], "other_endings": ["in the same DFT with RbN₃ ending in N₃, Rb₂ at 1.8 Å (the cut goes through a plane of N₆, and leaves it partly filled, with N₃), which ranks 0.02 J/m² behind: valence offset −2.29 eV, conduction offset +0.55 eV, dipole +0.23 eV and work of separation 0.27 J/m², with a bare ionisation energy of 6.94 eV for RbN₃ and N–Na nearest across (its joined cell's furthest atom, of N, moved 1.29 Å; less sure, for a rearranged joined cell, a rearranged bare slab and a slab that may have changed form)", "another pair of endings ties with the first, in this ranking or in the potential's alone, so its values could have come first"], "bonding": "shortest distance across 2.33 Å (N–Na, the film's atom first); contacts within 1.17 times their covalent radii and 0.7 Å of both atoms' shortest: N–Na 4.4 per nm² at 2.33–2.51 Å, Rb–Na 3.5 per nm² at 3.38–4.07 Å, Rb–Te 5.3 per nm² at 3.60–4.03 Å", "structure": {"cell_A": [[0.0, 8.847, 0.0], [-12.769, -4.423, 0.0], [0.0, 0.0, 53.76]], "symbols": "Na Te Na Na Te Na Na Te Na Na Te Na Na Te Na Na Te Na Na Te Na Na Te Na Na Te Na Na Te Na Na Te Na Na Te Na Na Te Na Na Te Na Na Te Na Na Te Na Na Te Na Na Te Na Na Te Na Na Te Na Na Te Na Na Te Na Na Te Na Na Te Na Na Te Na Rb N N N N N N Rb Rb N N N N N N Rb Rb N N N N N N Rb Rb N N N N N N Rb Rb N N N N N N Rb Rb N N N N N N Rb Rb N N N N N N Rb Rb N N N N N N Rb Rb N N N N N N Rb Rb N N N N N N Rb Rb N N N N N N Rb Rb N N N N N N Rb Rb N N N N N N Rb Rb N N N N N N Rb Rb N N N N N N Rb", "substrate_atoms": 75, "positions_from_the_learned_potential_A": [[-7.66, 1.48, 7.3], [-10.21, 2.95, 8.17], [-10.21, 0.01, 9.27], [-10.22, 2.95, 11.33], [-10.22, 0.0, 12.38], [-7.66, 1.47, 13.42], [-10.22, 0.0, 15.51], [-7.66, 1.47, 16.55], [-10.22, 2.95, 17.59], [-7.66, 1.47, 19.68], [-10.22, 2.95, 20.72], [-10.22, 0.07, 21.84], [-10.23, 3.07, 23.83], [-10.21, 0.22, 25.1], [-7.5, 1.6, 26.08], [-2.55, 1.48, 7.3], [-5.1, 2.95, 8.17], [-5.1, 0.01, 9.27], [-5.11, 2.95, 11.33], [-5.11, 0.0, 12.38], [-2.55, 1.47, 13.42], [-5.11, 0.0, 15.51], [-2.55, 1.47, 16.55], [-5.11, 2.95, 17.59], [-2.55, 1.47, 19.68], [-5.11, 2.95, 20.72], [-5.13, -0.03, 21.67], [-5.32, 2.79, 23.75], [-5.23, -0.09, 24.72], [-2.68, 1.36, 25.07], [-5.11, 5.9, 7.3], [-7.66, -1.47, 8.17], [-7.65, 4.43, 9.27], [-7.67, -1.48, 11.33], [-7.66, 4.42, 12.38], [-5.11, 5.9, 13.42], [-7.66, 4.42, 15.51], [-5.11, 5.9, 16.55], [-7.66, -1.47, 17.59], [-5.11, 5.9, 19.68], [-7.66, -1.47, 20.72], [-7.7, 4.43, 21.76], [-7.99, -1.48, 23.89], [-7.69, 4.44, 24.89], [-5.13, 5.81, 24.51], [-10.21, -2.95, 7.3], [-12.77, -1.47, 8.17], [-12.76, -4.42, 9.27], [-0.0, 2.95, 11.33], [0.0, 0.0, 12.38], [-10.22, -2.95, 13.42], [0.0, 0.0, 15.51], [-10.22, -2.95, 16.55], [-12.77, -1.47, 17.59], [-10.22, -2.95, 19.68], [0.0, 2.95, 20.72], [-12.76, -4.4, 21.79], [-12.51, -1.49, 23.91], [-0.03, 0.0, 24.96], [-9.57, -1.78, 27.63], [-12.77, 1.48, 7.3], [-2.55, 7.37, 8.17], [-2.55, 4.43, 9.27], [-2.56, 7.37, 11.33], [-2.55, 4.42, 12.38], [-0.0, 5.9, 13.42], [-2.55, 4.42, 15.51], [0.0, 5.9, 16.55], [-2.55, 7.37, 17.59], [0.0, 5.9, 19.68], [-2.55, 7.37, 20.72], [-2.52, 4.37, 21.71], [-2.36, 7.27, 23.77], [-2.55, 4.34, 24.78], [-0.17, 5.93, 26.05], [-5.09, -1.54, 46.46], [-2.95, 0.64, 44.8], [-7.21, 0.65, 44.8], [-6.03, 5.16, 44.82], [-4.12, 0.55, 44.77], [-2.9, 3.9, 44.78], [-7.28, 1.82, 44.83], [-5.1, 2.86, 43.02], [-5.09, -1.58, 42.82], [-7.23, 0.65, 40.94], [-2.97, 0.64, 40.93], [-6.11, 0.99, 40.93], [-4.09, 4.73, 40.94], [-7.44, 3.91, 40.93], [-2.76, 1.8, 40.93], [-5.1, -1.57, 39.03], [-5.1, 2.86, 39.01], [-2.97, 0.65, 37.1], [-7.23, 0.64, 37.1], [-6.11, 5.41, 37.09], [-4.09, 0.3, 37.11], [-3.19, 3.91, 37.1], [-7.02, 1.8, 37.1], [-5.1, 2.85, 35.19], [-5.1, -1.57, 35.17], [-7.22, 0.66, 33.23], [-2.97, 0.64, 33.26], [-6.05, 0.68, 33.31], [-4.13, 5.06, 33.24], [-7.22, 3.87, 33.24], [-2.98, 1.81, 33.24], [-5.18, -1.56, 31.49], [-5.09, 2.86, 31.21], [-3.18, 0.62, 29.58], [-7.85, 0.59, 28.76], [-6.48, 5.13, 29.83], [-4.35, 0.49, 29.49], [-2.72, 3.97, 29.74], [-7.89, 1.75, 28.58], [-5.29, -1.79, 27.87], [-0.83, 2.88, 46.46], [-11.46, 0.64, 44.8], [-2.96, 5.07, 44.8], [-1.78, 0.74, 44.82], [-12.63, 0.55, 44.77], [-11.41, 3.9, 44.78], [-3.02, 6.24, 44.83], [-0.85, 7.28, 43.02], [-0.83, 2.84, 42.82], [-2.97, 5.07, 40.94], [-11.49, 0.64, 40.93], [-1.85, 5.41, 40.93], [-12.6, -4.12, 40.94], [-3.19, -0.52, 40.93], [-11.27, 1.8, 40.93], [-0.84, 2.85, 39.03], [-0.84, 7.28, 39.01], [-11.49, 0.65, 37.1], [-2.97, 5.07, 37.1], [-1.85, 0.99, 37.09], [-12.6, 0.3, 37.11], [-11.7, 3.91, 37.1], [-2.76, 6.23, 37.1], [-0.84, 7.28, 35.19], [-0.84, 2.86, 35.17], [-2.96, 5.06, 33.24], [-11.47, 0.67, 33.33], [-1.78, 5.05, 33.24], [-12.63, -3.81, 33.35], [-2.96, -0.54, 33.26], [-11.49, 1.84, 33.32], [-0.73, 2.79, 31.47], [-0.85, 7.25, 31.26], [-11.83, 0.91, 29.22], [-2.94, 5.13, 29.66], [-2.02, 0.76, 29.68], [-12.56, 1.05, 28.31], [-11.52, 4.37, 30.0], [-3.16, 6.28, 29.59], [-1.08, 2.76, 27.71], [-9.35, 2.88, 46.46], [-7.2, 5.07, 44.8], [-11.47, -3.78, 44.8], [-10.29, 0.74, 44.82], [-8.38, 4.97, 44.77], [-7.15, -0.53, 44.78], [-11.53, -2.61, 44.83], [-9.36, -1.57, 43.02], [-9.35, 2.84, 42.82], [-11.49, -3.78, 40.94], [-7.23, 5.07, 40.93], [-10.37, -3.44, 40.93], [-8.35, 0.3, 40.94], [-11.7, -0.52, 40.93], [-7.02, 6.23, 40.93], [-9.36, 2.85, 39.03], [-9.36, -1.57, 39.01], [-7.23, 5.07, 37.1], [-11.49, -3.78, 37.1], [-10.37, 0.99, 37.09], [-8.35, 4.73, 37.11], [-7.44, -0.52, 37.1], [-11.27, -2.62, 37.1], [-9.36, -1.57, 35.19], [-9.36, 2.86, 35.17], [-11.46, -3.8, 33.31], [-7.25, 5.04, 33.26], [-10.28, 5.06, 33.26], [-8.39, 0.66, 33.14], [-11.45, -0.51, 33.35], [-7.28, 6.22, 33.29], [-9.36, 2.88, 31.34], [-9.44, -1.53, 31.33], [-7.57, 5.16, 29.39], [-11.49, -3.41, 29.54], [-11.12, 0.79, 30.14], [-8.67, 5.21, 28.97], [-7.81, -0.57, 28.97], [-11.45, -2.32, 29.07], [-10.26, 3.25, 27.55]], "relaxed_positions_A": [[-7.66, 1.48, 7.3], [-10.21, 2.95, 8.17], [-10.21, 0.01, 9.27], [-10.22, 2.95, 11.33], [-10.22, 0.0, 12.38], [-7.66, 1.47, 13.42], [-10.22, 0.0, 15.51], [-7.66, 1.47, 16.55], [-10.22, 2.95, 17.59], [-7.66, 1.47, 19.68], [-10.22, 2.95, 20.72], [-10.22, 0.07, 21.85], [-10.24, 3.07, 23.86], [-10.22, 0.2, 25.14], [-7.49, 1.61, 26.13], [-2.55, 1.48, 7.3], [-5.1, 2.95, 8.17], [-5.1, 0.01, 9.27], [-5.11, 2.95, 11.33], [-5.11, 0.0, 12.38], [-2.55, 1.47, 13.42], [-5.11, 0.0, 15.51], [-2.55, 1.47, 16.55], [-5.11, 2.95, 17.59], [-2.55, 1.47, 19.68], [-5.11, 2.95, 20.72], [-5.13, -0.02, 21.68], [-5.33, 2.79, 23.77], [-5.23, -0.08, 24.74], [-2.69, 1.36, 25.12], [-5.11, 5.9, 7.3], [-7.66, -1.47, 8.17], [-7.65, 4.43, 9.27], [-7.67, -1.48, 11.33], [-7.66, 4.42, 12.38], [-5.11, 5.9, 13.42], [-7.66, 4.42, 15.51], [-5.11, 5.9, 16.55], [-7.66, -1.47, 17.59], [-5.11, 5.9, 19.68], [-7.66, -1.47, 20.72], [-7.7, 4.43, 21.79], [-7.99, -1.46, 23.92], [-7.71, 4.47, 24.94], [-5.14, 5.81, 24.47], [-10.21, -2.95, 7.3], [-12.77, -1.47, 8.17], [-12.76, -4.42, 9.27], [-0.0, 2.95, 11.33], [0.0, 0.0, 12.38], [-10.22, -2.95, 13.42], [0.0, 0.0, 15.51], [-10.22, -2.95, 16.55], [-12.77, -1.47, 17.59], [-10.22, -2.95, 19.68], [0.0, 2.95, 20.72], [-12.76, -4.4, 21.81], [-12.52, -1.48, 23.92], [-0.03, 0.03, 24.98], [-9.53, -1.8, 27.6], [-12.77, 1.48, 7.3], [-2.55, 7.37, 8.17], [-2.55, 4.43, 9.27], [-2.56, 7.37, 11.33], [-2.55, 4.42, 12.38], [0.0, 5.9, 13.42], [-2.55, 4.42, 15.51], [0.0, 5.9, 16.55], [-2.55, 7.37, 17.59], [0.0, 5.9, 19.68], [-2.55, 7.37, 20.72], [-2.52, 4.37, 21.72], [-2.36, 7.28, 23.78], [-2.57, 4.35, 24.79], [-0.2, 5.94, 26.07], [-5.08, -1.54, 46.41], [-2.93, 0.64, 44.74], [-7.2, 0.64, 44.75], [-6.02, 5.16, 44.77], [-4.11, 0.54, 44.71], [-2.88, 3.89, 44.73], [-7.26, 1.81, 44.77], [-5.09, 2.85, 42.96], [-5.08, -1.59, 42.76], [-7.22, 0.64, 40.88], [-2.96, 0.64, 40.88], [-6.1, 0.98, 40.87], [-4.08, 4.72, 40.89], [-7.43, 3.9, 40.88], [-2.75, 1.8, 40.88], [-5.09, -1.58, 38.97], [-5.09, 2.85, 38.95], [-2.96, 0.64, 37.05], [-7.22, 0.64, 37.04], [-6.1, 5.41, 37.04], [-4.08, 0.3, 37.05], [-3.17, 3.9, 37.04], [-7.0, 1.8, 37.04], [-5.09, 2.85, 35.14], [-5.09, -1.57, 35.12], [-7.22, 0.66, 33.22], [-2.96, 0.64, 33.23], [-6.05, 0.68, 33.29], [-4.13, 5.05, 33.22], [-7.2, 3.87, 33.22], [-2.97, 1.81, 33.22], [-5.17, -1.55, 31.49], [-5.08, 2.85, 31.22], [-3.19, 0.62, 29.6], [-7.86, 0.58, 28.78], [-6.47, 5.12, 29.87], [-4.35, 0.49, 29.49], [-2.73, 3.97, 29.78], [-7.9, 1.74, 28.59], [-5.28, -1.84, 27.88], [-0.82, 2.88, 46.41], [-11.45, 0.64, 44.74], [-2.95, 5.06, 44.75], [-1.76, 0.73, 44.77], [-12.62, 0.54, 44.71], [-11.4, 3.89, 44.73], [-3.01, 6.24, 44.77], [-0.83, 7.27, 42.96], [-0.82, 2.84, 42.76], [-2.96, 5.06, 40.88], [-11.47, 0.64, 40.88], [-1.84, 5.41, 40.87], [-12.59, -4.13, 40.89], [-3.17, -0.52, 40.88], [-11.26, 1.8, 40.88], [-0.83, 2.85, 38.97], [-0.83, 7.28, 38.95], [-11.47, 0.64, 37.05], [-2.96, 5.06, 37.04], [-1.84, 0.98, 37.04], [-12.59, 0.3, 37.05], [-11.69, 3.9, 37.04], [-2.75, 6.22, 37.04], [-0.83, 7.27, 35.14], [-0.83, 2.85, 35.12], [-2.95, 5.05, 33.21], [-11.45, 0.67, 33.31], [-1.78, 5.04, 33.21], [-12.63, -3.82, 33.34], [-2.95, -0.54, 33.24], [-11.47, 1.84, 33.3], [-0.7, 2.78, 31.47], [-0.83, 7.24, 31.26], [-11.83, 0.91, 29.22], [-2.93, 5.13, 29.71], [-2.02, 0.74, 29.71], [-12.57, 1.05, 28.32], [-11.51, 4.39, 30.05], [-3.14, 6.28, 29.64], [-1.09, 2.75, 27.76], [-9.33, 2.88, 46.41], [-7.19, 5.06, 44.74], [-11.46, -3.78, 44.75], [-10.28, 0.73, 44.77], [-8.36, 4.97, 44.71], [-7.14, -0.53, 44.73], [-11.52, -2.61, 44.77], [-9.35, -1.57, 42.96], [-9.33, 2.84, 42.76], [-11.47, -3.78, 40.88], [-7.22, 5.06, 40.88], [-10.35, -3.44, 40.87], [-8.33, 0.3, 40.89], [-11.69, -0.52, 40.88], [-7.0, 6.22, 40.88], [-9.34, 2.85, 38.97], [-9.34, -1.57, 38.95], [-7.22, 5.06, 37.05], [-11.47, -3.78, 37.04], [-10.35, 0.98, 37.04], [-8.33, 4.72, 37.05], [-7.43, -0.52, 37.04], [-11.26, -2.62, 37.04], [-9.34, -1.58, 35.14], [-9.34, 2.85, 35.12], [-11.45, -3.8, 33.29], [-7.24, 5.05, 33.24], [-10.28, 5.06, 33.24], [-8.4, 0.65, 33.14], [-11.44, -0.51, 33.33], [-7.27, 6.22, 33.27], [-9.33, 2.88, 31.33], [-9.44, -1.54, 31.32], [-7.56, 5.15, 29.43], [-11.48, -3.4, 29.56], [-11.09, 0.79, 30.13], [-8.66, 5.19, 29.0], [-7.81, -0.58, 28.95], [-11.43, -2.32, 29.08], [-10.3, 3.24, 27.6]], "largest_force_eV_per_A": 0.026}, "notes_on_the_results": {"warnings": ["Alone, the slab of RbN₃ has states deep in its gap, as a face that isn't fully reconstructed does. Its bare levels, the dipole and the work may therefore be far from a real surface's, and so may the line-up where the crystals hardly bond.", "The joined cell has rearranged, moving an atom of Na in Na₂Te by 2.1 Å and an atom of N in RbN₃ by 1.3 Å, and another search could end elsewhere.", "The crystals have begun to react or mix, and the values include that. These atoms have lost at least half of their shortest bonds to their own crystal, and are bonded to the other: 1 Na of Na₂Te (from Te to N).", "Alone, the slab of RbN₃ has rearranged, moving an atom of N by 1.6 Å. Its bare levels are that slab's, and the work is measured against it.", "In the joined cell, through much of the slab of RbN₃, some distances between neighbours have changed by about 0.3 Å beyond any strain, so it may no longer have the structure that is named."]}, "run_times": ["structure search with the learned potential PET-MAD and D3 (195 atoms): 656 s on 16 vCPUs (AMD EPYC).", "r²SCAN+rVV10 potentials and edges of a bulk crystal in our DFT code, 2 runs (3 to 8 atoms): 5 to 7 s each on 16 vCPUs (AMD EPYC).", "HSE06 band edges of a bulk crystal in our DFT code, 2 runs (3 to 8 atoms): 6 to 7 s each on 16 vCPUs (AMD EPYC).", "r²SCAN+rVV10 relaxation of a slab in our DFT code, 5 runs (75 to 195 atoms): 49 to 460 s each on 16 vCPUs (AMD EPYC, Intel Xeon).", "r²SCAN+rVV10 single point of a slab in our DFT code, 5 runs (75 to 195 atoms): 75 to 306 s each on 16 vCPUs (Intel Xeon)."]}